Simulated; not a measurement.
{"series": "Adsorption of AsH3 on monoclinic ZrO₂(-111)", "what_changes": "how the surface is ended", "about": "These values are gathered from the members' own records, and the series may have further members that aren't given here. A pair of members is compared in the methods that have both. The methods disagree on it if two put it in opposite orders, each by more than any stated margin, and it's otherwise too close to tell if one is within that margin. Signs are counted likewise. A percentage is null where the mean size is within the margin. Agreement between methods doesn't show that they're right.", "quantities": [{"quantity": "adsorption energy, in eV", "methods_and_checks": ["Plane-wave PAW DFT, with one adsorbate in a periodic slab's cell. A learned potential proposed the poses, r²SCAN+rVV10 relaxed the best, and the other functionals took its lowest structure, which they relaxed again on metals and left as it was elsewhere, so another form may be lower in them. Each value is for the lowest structure found in which the adsorbate stays whole, counted from the clean slab and the free adsorbate, and is negative for binding. A member that reacted in every start, or in effect in its lowest structure, is missing. Reactions weren't searched for and no barrier was calculated, so a member with no remark on a lower product may be only metastable too. Members can also differ in their cell, as each one's coverage shows, and unlike surfaces in their slab's thickness and in how fully they're ended."], "members": [{"member": "bare monoclinic ZrO₂(-111)", "note": "0.8 per nm²; As bonded to the surface's Zr at 3.02 Å; its class is unchecked against measurements", "r²SCAN+rVV10": -0.59, "rev-vdW-DF2": -0.5, "RPBE-D3": -0.52, "HSE06-D3": -0.73, "ωB97M-V": -0.63}, {"member": "fluorinated monoclinic ZrO₂(-111), with 18.0 F per nm²", "note": "0.8 per nm²; As bonded to the surface's Zr at 3.10 Å, with 1 Zr–F bond of the slab opened; counted from a metastable form of the clean slab; its class is unchecked against measurements", "r²SCAN+rVV10": -0.51, "rev-vdW-DF2": -0.39, "RPBE-D3": -0.34, "HSE06-D3": -0.7, "ωB97M-V": -0.54}, {"member": "hydroxylated monoclinic ZrO₂(-111), with 4.5 bridging OH per nm²", "note": "0.8 per nm²; As bonded to the surface's Zr at 3.09 Å; its class is unchecked against measurements", "r²SCAN+rVV10": -0.53, "rev-vdW-DF2": -0.44, "RPBE-D3": -0.47, "HSE06-D3": -0.68, "ωB97M-V": -0.57}], "agreement": {"margin": 0.05, "all methods": {"on_each_member's_sign": {"agree": 3, "disagree": 0}, "on_each_pair's_order": {"agree": 0, "disagree": 0, "too_close_to_tell": 3}}, "rev-vdW-DF2 against r²SCAN+rVV10": {"on_each_member's_sign": {"agree": 3, "disagree": 0}, "on_each_pair's_order": {"agree": 2, "disagree": 0, "too_close_to_tell": 1}, "mean_difference": 0.1, "mean_absolute_difference_as_percent_of_the_mean_size": 18.4, "mean_absolute_difference_in_changes_between_members_as_percent_of_their_mean_size": 37.5}, "RPBE-D3 against r²SCAN+rVV10": {"on_each_member's_sign": {"agree": 3, "disagree": 0}, "on_each_pair's_order": {"agree": 1, "disagree": 0, "too_close_to_tell": 2}, "mean_difference": 0.1, "mean_absolute_difference_as_percent_of_the_mean_size": 18.4, "mean_absolute_difference_in_changes_between_members_as_percent_of_their_mean_size": 137.5}, "HSE06-D3 against r²SCAN+rVV10": {"on_each_member's_sign": {"agree": 3, "disagree": 0}, "on_each_pair's_order": {"agree": 0, "disagree": 0, "too_close_to_tell": 3}, "mean_difference": -0.16, "mean_absolute_difference_as_percent_of_the_mean_size": 29.4, "mean_absolute_difference_in_changes_between_members_as_percent_of_their_mean_size": 62.5}, "ωB97M-V against r²SCAN+rVV10": {"on_each_member's_sign": {"agree": 3, "disagree": 0}, "on_each_pair's_order": {"agree": 2, "disagree": 0, "too_close_to_tell": 1}, "mean_difference": -0.0367, "mean_absolute_difference_as_percent_of_the_mean_size": 6.7, "mean_absolute_difference_in_changes_between_members_as_percent_of_their_mean_size": 12.5}}}]}